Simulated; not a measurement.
{"title": "Ordered monolayers of R–PO(OH)₂ (R = octadecyl) on bare Ti(0001)", "method": "Plane-wave PAW DFT in VASP 6.6.1, at 0 K with no vibrations. rev-vdW-DF2 relaxed the structures, and r²SCAN+rVV10, optB88-vdW and BEEF-vdW are single points on those. The three vdW-DFs use VASP's recommended PAW datasets at 500 eV, and r²SCAN+rVV10 harder ones at 600 eV. The single points have real-space projectors, a dipole correction and on a metal a finer mesh of k-points than the relaxations. Smearing is Gaussian, of 0.15 eV on a metal and otherwise 0.03, and energies are extrapolated to none. At each density, rigid molecules with extended chains were packed from random starts, the learned potential PET-MAD-S with D3 relaxed and varied the best of those, and DFT relaxed the lowest few. The free molecule is the lowest of up to four conformers, with its chain extended. A second search on the potential began from the lowest arrangements of the heads and their protons that it had found with ethyl tails. Where a layer seemed to lie too high it had a further start, which was built from a like layer with another tail or on a like face, or came from a longer search on the potential.", "known_errors": "This kind of calculation missed our marks against measured monolayers, each of which was compared at its measured density, or else at the one with the lowest energy per molecule. For 33 layers the change of work function was off by 0.5 to 0.6 eV (69 to 87%, by the functional), mostly too negative, which is about as poor as guessing one value. Only 8 of those were measured from a clean face, and there rev-vdW-DF2 was off by 0.4 eV (56%). The tilts of 22 were off by 23° (109%), mostly too large. The thicknesses of 13 were off by 18%, and the densities of 18 by 19%, both mostly too small. The energies are unchecked. A second, harder search of 55 random layers found a packing over 0.1 eV lower for 3 of them, by up to 0.3 eV (16%). It moved their changes of work function, which depend strongly on the packing, by about 0.14 eV (12%) on average, and by up to 1.6 eV. Finer k-points moved 16 layers' energies by at most 0.02 eV (0.3% on average). The layer is a perfect crystal with at most three molecules in its cell, on a flat face. So small a cell can space the heads unevenly, which overstates a layer's crowding. A real layer has disordered chains, domains and pinholes, and may rebuild the face, as thiolates do on Cu, Ag and Au by binding adatoms. The search started from the stated form of the head, with acidic protons free to move, so another form may be lower. No barrier to forming the layer, or to its falling apart, was calculated. The energies leave out the entropy that a gas loses on binding, and any solvent, so they don't by themselves say which density forms. ", "face": {"name": "bare Ti(0001)", "made": "The slab was cut from the bulk crystal, with 4 atomic layers. The lowest 2 are held at the bulk's places. It keeps the lattice constants of r²SCAN+rVV10, and was relaxed again in each layer's own cell.", "caveat": "This slab's lowest state is magnetic in r²SCAN+rVV10, and more weakly so in RPBE, which wasn't checked against a measurement. The values here are with no spin."}, "molecule": {"formula": "C₁₈H₃₉O₃P", "smiles": "OP(=O)(O)CCCCCCCCCCCCCCCCCC", "R": "octadecyl"}, "equation": "R–PO(OH)₂ → RPO₃H* + ½ H₂", "notation": "* marks what is on the face, and a negative energy is downhill from the clean face and the gas. A tilt is from the face's normal, and the thickness runs from the clean face's highest atom to each molecule's highest, both other than H, and is averaged over the cell's molecules. The change of work function is that of the vacuum level over the face, against that under the slab.", "layers": [{"molecules_per_nm²": 4.49, "area_per_molecule_Å²": 22.3, "molecules_in_the_cell": 1, "k_points": "9×9", "energy_of_the_equation_per_molecule_eV": {"rev-vdW-DF2": -5.27, "r²SCAN+rVV10": -5.65, "optB88-vdW": -6.05, "BEEF-vdW": -4.39}, "energy_per_area_in_rev-vdW-DF2_eV_per_nm²": -23.7, "change_of_work_function_eV": {"rev-vdW-DF2": -2.1, "r²SCAN+rVV10": -2.36, "optB88-vdW": -2.09, "BEEF-vdW": -1.99}, "work_function_of_the_clean_slab_eV": {"rev-vdW-DF2": 4.59, "r²SCAN+rVV10": 4.62, "optB88-vdW": 4.59, "BEEF-vdW": 4.53}, "tilt_of_each_tail_degrees": [40], "thickness_Å": 21.0, "gauche_bonds_within_the_cell's_tails": 0, "each_molecule's_bonds_to_the_face_Å": ["O–Ti 2.11, O–Ti 2.12, O–Ti 2.22, O–Ti 2.26"], "packings_relaxed_with_the_potential": 239, "DFT's_other_packings_above_it_eV_per_molecule": [0.03, 0.03, 0.3, 0.34], "doubts": ["Some of these results are doubtful; see the notes after them."], "notes_on_the_results": {"doubts": ["A run with spin in rev-vdW-DF2, on the relaxations' k-points, kept 1.8 μB a cell, which the values leave out."]}}, {"molecules_per_nm²": 3.85, "area_per_molecule_Å²": 26.0, "molecules_in_the_cell": 2, "k_points": "4×8", "energy_of_the_equation_per_molecule_eV": {"rev-vdW-DF2": -5.24, "r²SCAN+rVV10": -5.59, "optB88-vdW": -6.01, "BEEF-vdW": -4.48}, "energy_per_area_in_rev-vdW-DF2_eV_per_nm²": -20.2, "change_of_work_function_eV": {"rev-vdW-DF2": -2.07, "r²SCAN+rVV10": -2.33, "optB88-vdW": -2.06, "BEEF-vdW": -1.99}, "work_function_of_the_clean_slab_eV": {"rev-vdW-DF2": 4.58, "r²SCAN+rVV10": 4.62, "optB88-vdW": 4.58, "BEEF-vdW": 4.53}, "tilt_of_each_tail_degrees": [47, 47], "thickness_Å": 18.6, "gauche_bonds_within_the_cell's_tails": 0, "each_molecule's_bonds_to_the_face_Å": ["O–Ti 2.06, O–Ti 2.16, O–Ti 2.20, O–Ti 2.34", "O–Ti 2.10, O–Ti 2.15, O–Ti 2.20, O–Ti 2.34"], "packings_relaxed_with_the_potential": 240, "DFT's_other_packings_above_it_eV_per_molecule": [0.22, 0.22, 0.23], "doubts": ["Some of these results are doubtful; see the notes after them."], "notes_on_the_results": {"doubts": ["Another packing fell 0.95 eV a molecule lower in rev-vdW-DF2, as an acidic H went to a metal atom, or came free, so this layer may not last.", "A run with spin in rev-vdW-DF2, on the relaxations' k-points, kept 3.5 μB a cell, which the values leave out."]}}, {"molecules_per_nm²": 3.37, "area_per_molecule_Å²": 29.7, "molecules_in_the_cell": 1, "k_points": "7×8", "energy_of_the_equation_per_molecule_eV": {"rev-vdW-DF2": -5.26, "r²SCAN+rVV10": -5.6, "BEEF-vdW": -4.48}, "energy_per_area_in_rev-vdW-DF2_eV_per_nm²": -17.7, "change_of_work_function_eV": {"rev-vdW-DF2": -1.9, "r²SCAN+rVV10": -2.14, "BEEF-vdW": -1.82}, "work_function_of_the_clean_slab_eV": {"rev-vdW-DF2": 4.54, "r²SCAN+rVV10": 4.62, "BEEF-vdW": 4.53}, "tilt_of_each_tail_degrees": [54], "thickness_Å": 16.4, "gauche_bonds_within_the_cell's_tails": 0, "each_molecule's_bonds_to_the_face_Å": ["O–Ti 2.07, O–Ti 2.17, O–Ti 2.20, O–Ti 2.35"], "packings_relaxed_with_the_potential": 236, "DFT's_other_packings_above_it_eV_per_molecule": [0.05], "doubts": ["Some of these results are doubtful; see the notes after them."], "notes_on_the_results": {"doubts": ["optB88-vdW gave no energy, since one of its runs didn't converge or stopped.", "Another packing fell 1.35 eV a molecule lower in rev-vdW-DF2, as its O–P bond parted, so this layer may not last.", "A run with spin in rev-vdW-DF2, on the relaxations' k-points, kept 2.5 μB a cell, which the values leave out."]}}], "between_the_densities": {"molecules_per_nm²_with_the_lowest_energy_per_molecule": {"rev-vdW-DF2": 4.49, "r²SCAN+rVV10": 4.49, "BEEF-vdW": 3.37}, "one_density_is_within_0.05_eV_of_the_lowest_in_every_method": false, "energy_of_each_added_molecule_eV": {"from 3.37 to 3.85 per nm²": {"rev-vdW-DF2": -5.1, "r²SCAN+rVV10": -5.6, "BEEF-vdW": -4.5}, "from 3.85 to 4.49 per nm²": {"rev-vdW-DF2": -5.5, "r²SCAN+rVV10": -6.0, "BEEF-vdW": -3.8}}, "note": "An added molecule's energy is a small difference between two layers, which magnifies their errors several times."}, "structure_of_one_layer": {"molecules_per_nm²": 4.49, "cell_Å": [[4.391, 2.535, 0.0], [-4.391, 2.535, 0.0], [0.0, 0.0, 54.0]], "atoms_Å": ["Ti 0.00 1.69 1.00 held", "Ti 1.46 0.85 3.31 held", "Ti 0.13 1.77 5.65", "Ti -3.06 3.26 7.83", "Ti 2.93 1.69 1.00 held", "Ti 0.00 3.38 3.31 held", "Ti -1.39 4.06 5.76", "Ti 0.02 3.30 8.27", "Ti -2.93 1.69 1.00 held", "Ti -1.46 0.85 3.31 held", "Ti 1.35 4.23 5.62", "Ti 2.88 3.42 7.64", "O 3.87 6.35 10.25", "P 2.63 7.20 10.52", "O 1.74 7.34 9.21", "O 2.96 8.68 10.99", "C 1.65 6.48 11.84", "C 2.42 6.24 13.15", "C 2.79 7.52 13.89", "C 3.52 7.30 15.21", "C 3.89 8.62 15.88", "C 4.66 8.47 17.19", "C 5.01 9.82 17.82", "C 5.80 9.70 19.12", "C 6.15 11.04 19.74", "C 6.94 10.93 21.04", "C 7.29 12.28 21.66", "C 8.07 12.16 22.96", "C 8.42 13.51 23.59", "C 9.19 13.38 24.90", "C 9.53 14.73 25.53", "C 10.27 14.62 26.87", "C 10.61 15.97 27.49", "C 11.31 15.85 28.84", "H 3.18 9.26 10.18", "H 0.78 7.15 11.99", "H 1.26 5.53 11.43", "H 1.79 5.60 13.80", "H 3.33 5.65 12.94", "H 3.41 8.16 13.25", "H 1.86 8.11 14.08", "H 2.90 6.69 15.90", "H 4.44 6.71 15.03", "H 4.49 9.23 15.18", "H 2.96 9.21 16.07", "H 4.06 7.87 17.91", "H 5.58 7.89 17.01", "H 4.09 10.39 18.00", "H 5.60 10.41 17.09", "H 6.72 9.12 18.94", "H 5.21 9.10 19.85", "H 5.22 11.62 19.92", "H 6.74 11.64 19.01", "H 6.35 10.33 21.77", "H 7.87 10.35 20.86", "H 7.87 12.88 20.93", "H 6.36 12.85 21.84", "H 9.00 11.58 22.78", "H 7.49 11.56 23.69", "H 7.49 14.08 23.76", "H 9.01 14.10 22.87", "H 8.60 12.78 25.62", "H 10.12 12.81 24.73", "H 10.14 15.32 24.82", "H 8.60 15.31 25.68", "H 11.20 14.03 26.72", "H 9.65 14.03 27.57", "H 11.23 16.55 26.78", "H 9.68 16.56 27.61", "H 10.68 15.33 29.57", "H 12.25 15.28 28.74", "H 11.56 16.84 29.25"]}, "run_times": ["rev-vdW-DF2 relaxation of a molecule in VASP, with the learned potential PET-MAD-S choosing the steps, 3 runs (61 atoms): 573 to 789 s each on 32 vCPUs (AMD EPYC).", "single points of a molecule in VASP, in rev-vdW-DF2, optB88-vdW, BEEF-vdW (61 atoms): 480 s on 32 vCPUs (AMD EPYC).", "single points of a molecule in VASP, in r²SCAN+rVV10 (61 atoms): 666 s on 32 vCPUs (Intel Xeon).", "rev-vdW-DF2 relaxation of a molecule in VASP, with the learned potential PET-MAD-S choosing the steps (2 atoms): 160 s on 8 vCPUs (AMD EPYC).", "single points of a molecule in VASP, in rev-vdW-DF2, optB88-vdW, BEEF-vdW (2 atoms): 206 s on 8 vCPUs (AMD EPYC).", "single points of a molecule in VASP, in r²SCAN+rVV10 (2 atoms): 183 s on 8 vCPUs (AMD EPYC).", "search over packings with the learned potential PET-MAD-S and D3, 12 runs (24 to 76 atoms): 139 to 614 s each on 16 vCPUs (AMD EPYC).", "rev-vdW-DF2 relaxation in VASP, with the learned potential PET-MAD-S choosing the steps, 14 runs (72 to 148 atoms): 1,867 to 15,870 s each on 32 vCPUs (AMD EPYC, Intel Xeon).", "rev-vdW-DF2 relaxation in VASP, with the learned potential PET-MAD-S choosing the steps, 6 runs (12 to 28 atoms): 711 to 3,684 s each on 16 vCPUs (AMD EPYC, Intel Xeon).", "single points in VASP, in rev-vdW-DF2, optB88-vdW, BEEF-vdW, 3 runs (72 to 148 atoms): 2,290 to 6,125 s each on 32 vCPUs (Intel Xeon).", "single points in VASP, in r²SCAN+rVV10, 6 runs (12 to 148 atoms): 4,040 to 13,989 s each on 32 vCPUs (AMD EPYC, Intel Xeon).", "single points in VASP, in rev-vdW-DF2, with spin, 3 runs (72 to 148 atoms): 1,182 to 4,775 s each on 32 vCPUs (AMD EPYC, Intel Xeon).", "single points in VASP, in rev-vdW-DF2, optB88-vdW, BEEF-vdW, 3 runs (12 to 28 atoms): 3,110 to 8,777 s each on 16 vCPUs (AMD EPYC, Intel Xeon).", "search over packings with the learned potential PET-MAD-S and D3, 6 runs (52 to 148 atoms): 330 to 1,322 s each on 32 vCPUs (AMD EPYC, Intel Xeon)."]}